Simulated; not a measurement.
{"formula": "TiPdCu", "space_group": "I4mm", "property": "plasma frequency and Fermi velocity", "method": {"name": "r²SCAN", "program": "The DFT code and BoltzTraP2 26.3.1", "known_error": "In our tests on 28 metals, its plasma frequencies missed the measured ones by 13% in the median and were mostly too high, most of all in the magnets Fe and FeSn, at 1.7 and 2.6 times the measured."}, "notes": ["BoltzTraP2 interpolated the bands from 399 irreducible k-points. The sums over the Fermi surface are at 300 K, without spin–orbit coupling. The plasma frequency is Drude's, unscreened. All electrons are taken to have one mean free path λ, which isn't calculated. Correlations that make electrons heavier are left out."], "caution": "The crystal's structure or ground state is in some doubt; see the notes after the results.", "structure": {"cell": {"a": 3.236, "c": 8.136}, "sites": [["Ti", "2a", 0, 0, 0], ["Pd", "2a", 0, 0, 0.3342], ["Cu", "2a", 0, 0, 0.6641]], "relaxed_in": "r²SCAN", "starting_structure": "a guess, made by putting other elements into another crystal's structure, and relaxing or resizing it with learned potentials"}, "values": {"plasma_frequency_eV": 3.7, "rms_fermi_velocity_1e5_m_per_s": 3.8, "resistivity_times_mean_free_path_1e-16_ohm_m2": 14.7, "lowest_plasma_frequency_eV": 3.19, "highest_plasma_frequency_eV": 3.94, "resistivity_times_mean_free_path_along_best_axis_1e-16_ohm_m2": 13.1, "resistivity_times_mean_free_path_along_worst_axis_1e-16_ohm_m2": 19.5}, "ground_state": {"method": "r²SCAN", "program": "dft", "energy_above_hull_meV_per_atom": 13, "magnetic_order": "none"}, "notes_on_the_results": {"notes": ["The plasma frequency is 3.94 eV in the ab plane and 3.19 along c, with a root mean square of 3.70. On their own k-mesh, these sums have 0.52 states per eV and atom at the Fermi level.", "The resistivity times λ is 13.1 × 10⁻¹⁶ Ω m² in the ab plane and 19.5 along c, with a harmonic mean of 14.7.", "The remaining notes are on the crystal's structure and ground state.", "The crystal lies 13 meV per atom above another structure of this formula, one built by analogy with a form of TiPdSi, in space group Pnma."]}, "run_times": {"this_property": ["r²SCAN single point with band energies, 3 runs (3 atoms, 972 k-points): from 10 s (bands at 153 k-points) to 15 s (bands at 399 k-points) on 4 vCPUs (AMD EPYC), summing to 37 s.", "BoltzTraP2, band interpolation and Boltzmann transport, 2 runs (3 atoms, 1 band): 6 s (153 irreducible k-points) and 6 s (399 irreducible k-points) on 4 vCPUs (AMD EPYC).", "Together these used 3.3 vCPU-minutes."]}}